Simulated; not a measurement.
{"formula": "Fr2HgH4", "space_group": "Pnma", "property": "Bader charges", "method": {"name": "r²SCAN, with Bader's analysis of the density", "program": "our DFT code", "known_error": "In our tests on over 100 crystals, our DFT code's and VASP's mean charges of an element differed by 0.01 e in the median, and by about 0.3 e at most, in perchlorates, where our DFT code's match a calculation with all the electrons."}, "notes": ["A Bader charge is not an oxidation state: in a salt it's usually smaller, and in an alloy it also counts how the atoms share the space.", "Our own script averages the atoms' charges, and gives any maximum of the density on a bond between two like atoms of a non-metal or metalloid to those atoms.", "The values leave out spin–orbit coupling.", "The remaining notes are on the crystal's structure and ground state.", "Nearly all the compounds of Fr from which the hull is built are copies of like elements' compounds, so a missing competing phase is likelier than usual.", "The gap in r²SCAN is typically 20 to 30% too narrow, by our tests."], "values": {"mean_charges_e": {"Fr": 0.8, "Hg": 0.06, "H": -0.42}, "mean_basin_volumes_Å3": {"Fr": 45.1, "Hg": 29.6, "H": 13.6}}, "structure": {"cell": {"a": 9.034, "b": 6.6, "c": 11.691}, "sites": [["Fr", "4c", 0.0155, 0.25, 0.1859], ["Fr", "4c", 0.3372, 0.25, 0.9079], ["Hg", "4c", 0.2582, 0.25, 0.5844], ["H", "4c", 0.1921, 0.25, 0.4379], ["H", "4c", 0.4558, 0.25, 0.5942], ["H", "8d", 0.1838, 0.0267, 0.6529]], "relaxed_in": "r²SCAN", "starting_structure": "a guess, made by putting other elements into another crystal's structure, with its cell estimated from like compounds, by learned potentials and a fit to DFT's volumes"}, "ground_state": {"method": "r²SCAN", "program": "our DFT code", "energy_above_hull_meV_per_atom": 0, "magnetic_order": "none"}, "run_times": {"this_property": ["Our DFT code, r²SCAN single point with Bader charges (28 atoms, 60 k-points): 36 s on 16 vCPUs (Intel Xeon)."]}}